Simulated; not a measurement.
{"material": "P-4m2 AlInAs₂(112) [zincblende (110)] on I-43d Bi₄Si₃O₁₂(110)", "family": "junctions of semiconductors and insulators", "design": {"substrate": "Bi4Si3O12", "film": "AlInAs2", "fit": 1}, "method": "One abrupt interface between two stoichiometric slabs in vacuum, at 0 K, with the film strained to the substrate. Indices are on the axes of each space group's standard setting. Each crystal was relaxed beforehand in r²SCAN+rVV10 in VASP. The learned potential PET-MAD ranked its faces and endings, and with D3 chose the arrangement, and but for magnetic metals and some other magnets set the film's thinning and inner displacements and each slab's far face, which DFT holds as they are. r²SCAN+rVV10 in our DFT code (PAW, 480 eV, dipole correction) relaxed up to 6 Å on each side of the interface, and the same atoms of each slab alone, for up to three pairs of endings. The values are those of the pair with the highest work of separation less the cost of its two cuts, which is the potential's less what the bare slabs gain in DFT. Band edges are those of the unstrained bulk crystals in HSE06, plus any spin–orbit shift, lined up by the atoms' potentials in each slab's middle, and followed to the interface along any field there. The spin–orbit shifts of Bi₄Si₃O₁₂ are HSE06's own, on that build. They're how far the whole zone's edges move, against the mean potential, when the coupling is turned on. The spin–orbit shifts of AlInAs₂ are from r²SCAN in VASP.", "check_against_measurements": {"summary": "The valence offsets were compared with published measurements on 103 pairs, whatever face was measured, and the conduction offsets on 40, many of them derived from measured gaps. They were 0.91 and 0.93 eV off (root mean square). Half of the valence offsets were within 0.38 eV, but 19 missed by over 1 eV, and the worst by 3.9 eV. Sorted afterwards, those with a face that is said to be made neutral by a partly filled plane, or with a warning of a field, did no better than predicting no change, and those with a gap of over 6 eV were about 1.2 eV off. The work and the dipole are unchecked. About a fifth of the library was added after this comparison: most of its magnets, ordered alloys and semimetals, every crystal of over 24 atoms, and those with Pr, Nd or a noble gas.", "properties": {"valence offset": {"bar": "missed, with a mean error in a change of 0.92 eV, against a bar of 0.35 and 1.76 for predicting no change", "least_change_taken_as_resolved": "0.95 eV"}, "conduction offset": {"bar": "missed, with a mean error in a change of 0.70 eV, against a bar of 0.35 and 1.42 for predicting no change", "least_change_taken_as_resolved": "0.95 eV"}}}, "warnings": ["Only those faces of Bi₄Si₃O₁₂ that have small cells were tried, so it may have one of lower energy.", "AlInAs₂ is a small ordered cell, which stands for a crystal whose mixed atoms are usually disordered. Its gap and band edges may differ from a random one's by a few tenths of an eV.", "Nothing tests how far the two crystals would react in time, or whether this interface could be grown. Other faces, endings or oxygen contents can give very different values."], "caution": "Some of these results are doubtful; see the notes after them.", "substrate": {"formula": "Bi4Si3O12", "space_group": "I-43d", "lattice_lengths_A": [10.239, 10.239, 10.239], "face": "(110)", "cells_in_the_ending": 1, "outer_planes_before_relaxing": "O, Bi at 0.6 Å, O at 1.1 Å, BiSiO₂ at 1.7 Å (the cut goes through a plane of Bi₂, and leaves it partly filled, with Bi)", "on_the_relaxed_bare_face": "each element's outermost atom lies at a depth of 0.0 Å for O, 0.7 Å for Bi and 1.3 Å for Si", "hse06_gap_eV": 4.69, "r2scan_rvv10_gap_without_spin_orbit_coupling_eV": 4.54, "spin_orbit_coupling_included": true, "bare_ionisation_energy_eV": 7.23, "bare_electron_affinity_eV": 2.54}, "film": {"formula": "AlInAs2", "space_group": "P-4m2", "lattice_lengths_A": [4.14, 4.14, 5.898], "face": "(112)", "cells_in_the_ending": 1, "outer_planes_before_relaxing": "AlInAs₂, AlInAs₂ at 2.2 Å", "on_the_relaxed_bare_face": "each element's outermost atom lies at a depth of 0.0 Å for As, 0.7 Å for In and 0.8 Å for Al", "note": "The lattice lengths are the unstrained crystal's, and the bare levels the strained film's.", "hse06_gap_eV": 1.4, "r2scan_rvv10_gap_without_spin_orbit_coupling_eV": 1.22, "spin_orbit_coupling_included": true, "bare_ionisation_energy_eV": 5.37, "bare_electron_affinity_eV": 3.98}, "fit": "3 cells of AlInAs₂(112) on 2 of Bi₄Si₃O₁₂(110), with [20-1] along [001], in 148.3 Å² and 322 atoms; the film is strained by +1.0% and +0.6% in the plane and −0.5% along its normal", "values": {"valence_offset_eV": 2.26, "conduction_offset_eV": -1.04, "work_of_separation_J_per_m2": 0.74, "shortest_distance_across_A": 1.74, "interface_dipole_eV": 0.4, "alignment": "straddling (type I), with the lower conduction edge in AlInAs₂ and the higher valence edge in AlInAs₂"}, "standard_errors": {}, "definitions": {"valence_offset_eV": "The film's valence edge less the substrate's.", "conduction_offset_eV": "The film's conduction edge less the substrate's.", "work_of_separation_J_per_m2": "The energy to part the interface into two relaxed slabs, with the film still strained.", "shortest_distance_across_A": "The shortest distance between an atom of the substrate and one of the film.", "interface_dipole_eV": "How far joining raises the film's levels against the substrate's, from where a common vacuum level puts them."}, "search": ["the learned potential PET-MAD, with D3's dispersion, relaxed 32 placings, and has a work of separation of 0.73 J/m² for this one", "Bi₄Si₃O₁₂ ends, before relaxing and in one cell of its face, in O, Bi at 0.6 Å, O at 1.1 Å, BiSiO₂ at 1.7 Å (the cut goes through a plane of Bi₂, and leaves it partly filled, with Bi)", "AlInAs₂ ends, before relaxing and in one cell of its face, in AlInAs₂, AlInAs₂ at 2.2 Å", "AlInAs₂'s indices are on its ordered cell's axes, and its (112) is the (110) face of its parent zincblende"], "other_endings": [], "bonding": "shortest distance across 1.74 Å (Al–O, the film's atom first); contacts within 1.17 times their covalent radii and 0.7 Å of both atoms' shortest: Al–O 2.0 per nm² at 1.74–1.86 Å, As–Bi 1.3 per nm² at 2.72–2.92 Å", "structure": {"cell_A": [[5.911, 8.36, 0.0], [-11.823, 8.36, 0.0], [0.0, 0.0, 56.0]], "symbols": "O Bi O Si O O Bi O O Si O O Bi O O Si O O Bi Bi O O Si O O Bi O O Si O O Bi O O Si O O Bi Bi O O Si O O Bi O O Si O O Bi O O Si O O Bi Bi O O Si O O Bi O O Si O O Bi O O Si O O Bi Bi O O Si O O Bi O O Si O O Bi O O Si O Bi O O Bi O Si O O Bi O O Si O O Bi O O Si O O Bi Bi O O Si O O Bi O O Si O O Bi O O Si O O Bi Bi O O Si O O Bi O O Si O O Bi O O Si O O Bi Bi O O Si O O Bi O O Si O O Bi O O Si O O Bi Bi O O Si O O Bi O O Si O O Bi O O Si O Bi O As In Al As As In Al As As In Al As As In Al As As In Al As As In Al As As In Al As As In Al As As In Al As As In Al As As In Al As As In Al As As In Al As As In Al As As In Al As As In Al As As In Al As As In Al As As In Al As As In Al As As In Al As As In Al As As In Al As As In Al As As In Al As As In Al As As In Al As As In Al As As In Al As As In Al As As In Al As As In Al As As In Al As", "substrate_atoms": 190, "positions_from_the_learned_potential_A": [[-1.24, 4.66, 7.39], [-6.41, 13.18, 8.1], [-7.72, 11.58, 8.35], [-0.74, 3.81, 8.66], [-0.19, 2.3, 8.53], [-5.17, 12.06, 9.43], [0.67, 7.05, 9.0], [-7.64, 9.06, 9.25], [4.49, 8.1, 9.5], [-8.01, 10.59, 9.6], [0.28, 4.7, 9.61], [-9.59, 10.73, 10.04], [0.36, 1.0, 10.05], [-6.96, 13.91, 10.18], [2.39, 6.4, 10.03], [3.93, 6.91, 10.41], [-0.51, 7.37, 10.72], [-7.22, 11.0, 10.99], [-5.74, 12.49, 11.57], [1.61, 4.24, 11.29], [0.07, 2.56, 11.79], [3.82, 7.35, 11.97], [-0.73, 6.8, 12.24], [-5.27, 14.86, 12.45], [0.09, 5.42, 12.48], [-6.94, 9.03, 12.51], [-5.26, 10.43, 12.78], [-7.31, 12.96, 13.03], [-0.73, 2.07, 13.17], [-0.2, 7.9, 13.32], [-0.2, 0.61, 13.58], [-6.91, 15.31, 13.8], [2.12, 4.02, 13.83], [-7.96, 10.41, 13.86], [-8.13, 12.02, 14.06], [2.76, 8.21, 14.38], [-0.57, 3.07, 14.45], [0.48, 4.92, 14.97], [-9.87, 9.1, 14.97], [-2.05, 7.25, 15.48], [-7.59, 12.39, 15.56], [2.22, 7.84, 15.87], [2.38, 6.23, 16.07], [0.64, 8.2, 16.1], [-5.43, 11.13, 16.14], [-1.68, 4.79, 16.35], [1.28, 3.72, 16.62], [-2.22, 6.27, 16.78], [-5.79, 8.72, 16.94], [-6.75, 14.65, 17.2], [3.43, 4.86, 17.41], [-10.22, 9.61, 17.45], [-3.79, 10.59, 17.48], [0.74, 2.61, 17.68], [-6.48, 11.61, 18.0], [-1.35, 6.75, 18.07], [-8.83, 8.36, 18.59], [-4.39, 8.36, 18.59], [3.08, 6.75, 19.1], [0.91, 3.25, 19.18], [-6.65, 10.97, 19.49], [-8.22, 10.59, 19.69], [-5.79, 9.61, 19.72], [-1.0, 4.86, 19.76], [0.64, 6.29, 19.97], [-10.17, 8.73, 20.29], [2.22, 6.27, 20.36], [-6.16, 12.07, 20.61], [2.77, 4.82, 20.86], [-9.87, 11.11, 21.01], [5.12, 8.3, 21.08], [-1.98, 6.17, 21.2], [-2.2, 7.78, 21.4], [-0.01, 4.14, 21.56], [2.35, 7.33, 21.6], [-5.34, 9.04, 22.41], [-6.98, 13.26, 22.22], [-7.87, 11.47, 23.07], [-1.74, 8.14, 22.92], [-0.64, 3.77, 23.01], [-0.15, 2.21, 23.22], [-5.29, 12.5, 23.49], [0.65, 6.84, 23.14], [-7.1, 9.09, 24.0], [4.34, 8.1, 23.73], [-7.91, 10.46, 24.35], [-0.26, 4.83, 24.13], [-9.43, 10.17, 24.76], [-11.23, 9.11, 24.49], [-7.08, 14.18, 24.78], [2.33, 6.27, 24.2], [3.62, 7.05, 24.75], [-7.17, 11.15, 25.76], [-5.75, 12.95, 25.75], [3.33, 7.9, 26.09], [-4.19, 13.02, 7.39], [-3.45, 4.82, 8.1], [1.14, 11.58, 8.35], [-3.69, 12.17, 8.66], [-3.14, 10.66, 8.53], [-2.22, 3.7, 9.43], [-8.19, 7.05, 9.0], [1.23, 9.06, 9.25], [-4.37, 8.1, 9.5], [0.85, 10.59, 9.6], [-2.67, 13.06, 9.61], [-0.72, 10.73, 10.04], [-2.6, 9.36, 10.05], [-4.01, 5.55, 10.18], [-6.48, 6.4, 10.03], [-4.94, 6.91, 10.41], [-9.37, 7.37, 10.72], [1.65, 11.0, 10.99], [-2.78, 4.13, 11.57], [-1.34, 12.6, 11.29], [-2.89, 10.92, 11.79], [-5.05, 7.35, 11.97], [-9.6, 6.8, 12.24], [-2.31, 6.5, 12.45], [-2.86, 13.78, 12.48], [1.93, 9.03, 12.51], [-2.31, 2.07, 12.78], [-4.35, 4.6, 13.03], [-3.69, 10.43, 13.17], [-9.06, 7.9, 13.32], [-3.15, 8.97, 13.58], [-3.95, 6.95, 13.8], [-0.84, 12.38, 13.83], [0.91, 10.41, 13.86], [-5.17, 3.66, 14.06], [-6.11, 8.21, 14.38], [-3.53, 11.43, 14.45], [-2.48, 13.28, 14.97], [-1.0, 9.1, 14.97], [-5.0, 15.61, 15.48], [-4.63, 4.03, 15.56], [-6.65, 7.84, 15.87], [-6.48, 6.23, 16.07], [-8.22, 8.2, 16.1], [-2.48, 2.77, 16.14], [-4.63, 13.15, 16.35], [-1.68, 12.08, 16.62], [-5.17, 14.63, 16.78], [3.08, 8.72, 16.94], [-3.79, 6.29, 17.2], [-5.43, 4.86, 17.41], [-1.35, 9.61, 17.45], [-0.84, 2.23, 17.48], [-2.22, 10.97, 17.68], [-3.53, 3.25, 18.0], [-4.31, 15.11, 18.07], [0.04, 8.36, 18.59], [4.47, 8.36, 18.59], [-5.79, 6.75, 19.1], [-2.05, 11.61, 19.18], [2.22, 10.97, 19.49], [0.64, 10.59, 19.69], [3.08, 9.61, 19.72], [-3.95, 13.22, 19.76], [-8.22, 6.29, 19.97], [-1.3, 8.67, 20.36], [-6.66, 6.29, 20.41], [-3.15, 3.79, 20.46], [-6.11, 4.83, 20.87], [-0.97, 11.12, 21.06], [-3.78, 8.09, 21.16], [-5.08, 14.59, 21.06], [-11.07, 7.83, 21.32], [-3.24, 12.34, 21.67], [-6.6, 7.27, 21.76], [3.41, 9.21, 22.13], [-3.93, 4.83, 22.17], [1.02, 11.26, 22.51], [-10.48, 8.1, 22.84], [-3.69, 12.16, 23.22], [-3.61, 10.54, 23.59], [-2.27, 3.59, 22.96], [-7.83, 6.73, 23.76], [1.3, 8.91, 23.61], [-4.42, 7.88, 24.17], [0.76, 10.43, 23.92], [-2.89, 13.14, 24.21], [-0.83, 10.52, 24.13], [-2.39, 9.2, 24.67], [-3.41, 5.48, 24.62], [-6.02, 5.81, 24.17], [-4.72, 6.44, 24.92], [1.61, 11.07, 25.13], [-2.49, 3.69, 25.4], [-4.99, 6.44, 26.51], [1.18, 5.48, 48.61], [-6.94, 10.07, 47.87], [-10.94, 8.66, 47.82], [-6.42, 15.13, 48.45], [-3.75, 13.23, 46.32], [1.75, 4.21, 46.36], [-6.11, 13.96, 46.31], [-7.52, 11.91, 46.13], [-6.68, 15.31, 44.28], [-3.13, 11.84, 44.16], [-7.09, 10.46, 44.16], [1.39, 5.6, 44.12], [-7.66, 11.85, 42.2], [-6.09, 13.96, 42.12], [1.79, 4.21, 42.11], [-3.54, 13.3, 42.03], [1.22, 5.58, 40.13], [2.8, 7.69, 40.05], [-3.12, 11.88, 40.05], [-6.48, 15.39, 39.96], [-3.69, 13.25, 38.07], [1.83, 4.21, 37.98], [-6.06, 13.97, 37.98], [-7.45, 11.92, 37.9], [-6.63, 15.35, 36.0], [-3.09, 11.88, 35.92], [2.82, 7.71, 35.91], [1.43, 5.65, 35.83], [-7.6, 11.87, 33.93], [-6.03, 13.98, 33.85], [1.85, 4.23, 33.84], [0.46, 2.17, 33.76], [1.28, 5.55, 31.83], [-7.02, 10.49, 31.74], [-2.98, 11.87, 31.85], [-6.48, 15.38, 31.72], [-3.59, 13.31, 29.97], [1.92, 4.23, 29.62], [-5.99, 13.78, 29.89], [-7.4, 11.77, 29.47], [-6.41, 14.94, 27.86], [-10.71, 8.62, 28.16], [-6.95, 10.27, 27.4], [1.49, 5.46, 27.36], [-0.79, 11.06, 48.61], [2.91, 7.29, 47.87], [-1.08, 5.88, 47.82], [-2.48, 3.99, 48.45], [0.19, 2.09, 46.32], [-0.22, 9.78, 46.36], [-2.17, 2.81, 46.31], [2.33, 9.13, 46.13], [-2.74, 4.16, 44.28], [-11.01, 9.05, 44.16], [2.76, 7.68, 44.16], [-0.58, 11.17, 44.12], [2.19, 9.06, 42.2], [-2.14, 2.81, 42.12], [-0.18, 9.78, 42.11], [0.4, 2.15, 42.03], [-0.75, 11.16, 40.13], [-5.09, 4.9, 40.05], [-11.0, 9.09, 40.05], [-2.54, 4.25, 39.96], [0.25, 2.11, 38.07], [-0.15, 9.79, 37.98], [-2.12, 2.83, 37.98], [2.4, 9.13, 37.9], [-2.69, 4.2, 36.0], [-10.97, 9.09, 35.92], [-5.06, 4.92, 35.91], [-0.54, 11.23, 35.83], [2.25, 9.08, 33.93], [-2.09, 2.83, 33.85], [-0.12, 9.8, 33.84], [-1.51, 7.75, 33.76], [-0.61, 11.16, 31.86], [2.79, 7.71, 31.74], [-10.98, 9.08, 31.81], [-2.45, 4.26, 31.68], [0.32, 2.1, 29.81], [-0.0, 10.01, 29.52], [-2.09, 2.75, 29.71], [2.48, 9.06, 29.49], [-2.8, 4.4, 28.05], [-0.83, 6.11, 28.2], [3.03, 7.36, 27.71], [-0.46, 11.49, 27.39], [-8.68, 8.27, 48.61], [-4.97, 4.5, 47.87], [-3.06, 11.45, 47.82], [-4.45, 9.56, 48.45], [-1.78, 7.66, 46.32], [-8.1, 6.99, 46.36], [-4.14, 8.38, 46.31], [-5.55, 6.34, 46.13], [-4.71, 9.74, 44.28], [-1.16, 6.27, 44.16], [-5.12, 4.89, 44.16], [-8.46, 8.39, 44.12], [-5.69, 6.28, 42.2], [-4.12, 8.38, 42.12], [-8.06, 7.0, 42.11], [-1.57, 7.73, 42.03], [-8.63, 8.37, 40.13], [-7.06, 10.48, 40.05], [-1.15, 6.31, 40.05], [-4.51, 9.82, 39.96], [-1.72, 7.68, 38.07], [-8.03, 7.0, 37.98], [-4.09, 8.4, 37.98], [-5.48, 6.34, 37.9], [-4.66, 9.77, 36.0], [-1.12, 6.31, 35.92], [-7.03, 10.5, 35.91], [-8.42, 8.44, 35.83], [-5.63, 6.3, 33.93], [-4.06, 8.4, 33.85], [-8.0, 7.02, 33.84], [-3.48, 13.32, 33.76], [-8.61, 8.39, 31.88], [-5.0, 4.94, 31.79], [-1.09, 6.37, 31.76], [-4.44, 9.89, 31.71], [-1.64, 7.91, 29.85], [-7.98, 7.12, 29.65], [-4.07, 8.57, 29.62], [-5.46, 6.56, 29.8], [-4.51, 9.71, 27.47], [-2.9, 11.63, 28.16], [-5.12, 5.26, 27.79], [-8.33, 8.2, 27.25]], "relaxed_positions_A": [[-1.24, 4.66, 7.39], [-6.41, 13.18, 8.1], [-7.72, 11.58, 8.35], [-0.74, 3.81, 8.66], [-0.19, 2.3, 8.53], [-5.17, 12.06, 9.43], [0.67, 7.05, 9.0], [-7.64, 9.06, 9.25], [4.49, 8.1, 9.5], [-8.01, 10.59, 9.6], [0.28, 4.7, 9.61], [-9.59, 10.73, 10.04], [0.36, 1.0, 10.05], [-6.96, 13.91, 10.18], [2.39, 6.4, 10.03], [3.93, 6.91, 10.41], [-0.51, 7.37, 10.72], [-7.22, 11.0, 10.99], [-5.74, 12.49, 11.57], [1.61, 4.24, 11.29], [0.07, 2.56, 11.79], [3.82, 7.35, 11.97], [-0.73, 6.8, 12.24], [-5.27, 14.86, 12.45], [0.09, 5.42, 12.48], [-6.94, 9.03, 12.51], [-5.26, 10.43, 12.78], [-7.31, 12.96, 13.03], [-0.73, 2.07, 13.17], [-0.2, 7.9, 13.32], [-0.2, 0.61, 13.58], [-6.91, 15.31, 13.8], [2.12, 4.02, 13.83], [-7.96, 10.41, 13.86], [-8.13, 12.02, 14.06], [2.76, 8.21, 14.38], [-0.57, 3.07, 14.45], [0.48, 4.92, 14.97], [-9.87, 9.1, 14.97], [-2.05, 7.25, 15.48], [-7.59, 12.39, 15.56], [2.22, 7.84, 15.87], [2.38, 6.23, 16.07], [0.64, 8.2, 16.1], [-5.43, 11.13, 16.14], [-1.68, 4.79, 16.35], [1.28, 3.72, 16.62], [-2.22, 6.27, 16.78], [-5.79, 8.72, 16.94], [-6.75, 14.65, 17.2], [3.43, 4.86, 17.41], [-10.22, 9.61, 17.45], [-3.79, 10.59, 17.48], [0.74, 2.61, 17.68], [-6.48, 11.61, 18.0], [-1.35, 6.75, 18.07], [-8.83, 8.36, 18.59], [-4.39, 8.36, 18.59], [3.08, 6.75, 19.1], [0.91, 3.25, 19.18], [-6.65, 10.97, 19.49], [-8.22, 10.59, 19.69], [-5.79, 9.61, 19.72], [-1.0, 4.86, 19.76], [0.64, 6.29, 19.97], [-10.17, 8.72, 20.27], [2.22, 6.26, 20.37], [-6.16, 12.08, 20.59], [2.77, 4.81, 20.85], [-9.86, 11.12, 21.02], [5.12, 8.31, 21.07], [-1.96, 6.18, 21.19], [-2.2, 7.79, 21.36], [-0.0, 4.14, 21.55], [2.35, 7.33, 21.6], [-5.34, 9.02, 22.42], [-6.95, 13.27, 22.23], [-7.87, 11.49, 23.05], [-1.74, 8.18, 22.88], [-0.64, 3.78, 23.01], [-0.14, 2.23, 23.23], [-5.3, 12.5, 23.45], [0.66, 6.84, 23.13], [-7.08, 9.12, 24.0], [4.34, 8.1, 23.72], [-7.91, 10.49, 24.34], [-0.27, 4.87, 24.11], [-9.43, 10.18, 24.73], [-11.23, 9.11, 24.49], [-7.04, 14.2, 24.75], [2.34, 6.25, 24.17], [3.63, 7.04, 24.73], [-7.19, 11.18, 25.76], [-5.74, 12.98, 25.79], [3.32, 7.89, 26.06], [-4.19, 13.02, 7.39], [-3.45, 4.82, 8.1], [1.14, 11.58, 8.35], [-3.69, 12.17, 8.66], [-3.14, 10.66, 8.53], [-2.22, 3.7, 9.43], [-8.19, 7.05, 9.0], [1.23, 9.06, 9.25], [-4.37, 8.1, 9.5], [0.85, 10.59, 9.6], [-2.67, 13.06, 9.61], [-0.72, 10.73, 10.04], [-2.6, 9.36, 10.05], [-4.01, 5.55, 10.18], [-6.48, 6.4, 10.03], [-4.94, 6.91, 10.41], [-9.37, 7.37, 10.72], [1.65, 11.0, 10.99], [-2.78, 4.13, 11.57], [-1.34, 12.6, 11.29], [-2.89, 10.92, 11.79], [-5.05, 7.35, 11.97], [-9.6, 6.8, 12.24], [-2.31, 6.5, 12.45], [-2.86, 13.78, 12.48], [1.93, 9.03, 12.51], [-2.31, 2.07, 12.78], [-4.35, 4.6, 13.03], [-3.69, 10.43, 13.17], [-9.06, 7.9, 13.32], [-3.15, 8.97, 13.58], [-3.95, 6.95, 13.8], [-0.84, 12.38, 13.83], [0.91, 10.41, 13.86], [-5.17, 3.66, 14.06], [-6.11, 8.21, 14.38], [-3.53, 11.43, 14.45], [-2.48, 13.28, 14.97], [-1.0, 9.1, 14.97], [-5.0, 15.61, 15.48], [-4.63, 4.03, 15.56], [-6.65, 7.84, 15.87], [-6.48, 6.23, 16.07], [-8.22, 8.2, 16.1], [-2.48, 2.77, 16.14], [-4.63, 13.15, 16.35], [-1.68, 12.08, 16.62], [-5.17, 14.63, 16.78], [3.08, 8.72, 16.94], [-3.79, 6.29, 17.2], [-5.43, 4.86, 17.41], [-1.35, 9.61, 17.45], [-0.84, 2.23, 17.48], [-2.22, 10.97, 17.68], [-3.53, 3.25, 18.0], [-4.31, 15.11, 18.07], [0.04, 8.36, 18.59], [4.47, 8.36, 18.59], [-5.79, 6.75, 19.1], [-2.05, 11.61, 19.18], [2.22, 10.97, 19.49], [0.64, 10.59, 19.69], [3.08, 9.61, 19.72], [-3.95, 13.22, 19.76], [-8.22, 6.29, 19.97], [-1.32, 8.67, 20.3], [-6.66, 6.29, 20.42], [-3.15, 3.8, 20.44], [-6.11, 4.82, 20.86], [-0.97, 11.14, 21.06], [-3.79, 8.07, 21.12], [-5.08, 14.59, 21.04], [-11.06, 7.83, 21.31], [-3.22, 12.35, 21.66], [-6.6, 7.27, 21.76], [3.42, 9.21, 22.13], [-3.91, 4.83, 22.19], [1.04, 11.26, 22.51], [-10.48, 8.1, 22.83], [-3.7, 12.17, 23.21], [-3.6, 10.56, 23.58], [-2.26, 3.58, 22.91], [-7.84, 6.74, 23.82], [1.3, 8.91, 23.62], [-4.42, 7.85, 24.13], [0.76, 10.43, 23.91], [-2.9, 13.16, 24.21], [-0.83, 10.53, 24.09], [-2.37, 9.21, 24.65], [-3.42, 5.44, 24.61], [-6.03, 5.77, 24.14], [-4.72, 6.41, 24.9], [1.59, 11.07, 25.14], [-2.48, 3.64, 25.43], [-5.02, 6.42, 26.48], [1.17, 5.47, 48.57], [-6.95, 10.05, 47.82], [-10.94, 8.64, 47.78], [-6.43, 15.11, 48.4], [-3.75, 13.21, 46.27], [1.75, 4.19, 46.32], [-6.12, 13.94, 46.27], [-7.52, 11.9, 46.09], [-6.69, 15.29, 44.24], [-3.13, 11.82, 44.11], [-7.1, 10.45, 44.12], [1.39, 5.58, 44.08], [-7.66, 11.83, 42.16], [-6.09, 13.94, 42.08], [1.78, 4.19, 42.07], [-3.55, 13.28, 41.99], [1.22, 5.57, 40.09], [2.79, 7.67, 40.01], [-3.13, 11.86, 40.0], [-6.49, 15.38, 39.92], [-3.69, 13.23, 38.02], [1.82, 4.19, 37.94], [-6.07, 13.96, 37.94], [-7.46, 11.9, 37.85], [-6.63, 15.33, 35.96], [-3.09, 11.86, 35.87], [2.81, 7.69, 35.87], [1.42, 5.63, 35.79], [-7.61, 11.85, 33.89], [-6.03, 13.96, 33.81], [1.84, 4.21, 33.8], [0.45, 2.16, 33.72], [1.26, 5.53, 31.78], [-7.04, 10.45, 31.71], [-3.0, 11.85, 31.8], [-6.51, 15.37, 31.68], [-3.62, 13.26, 29.9], [1.88, 4.21, 29.56], [-6.01, 13.74, 29.87], [-7.44, 11.73, 29.42], [-6.46, 14.92, 27.85], [-10.73, 8.58, 28.06], [-6.96, 10.25, 27.35], [1.45, 5.42, 27.28], [-0.8, 11.04, 48.57], [2.91, 7.27, 47.82], [-1.09, 5.86, 47.78], [-2.49, 3.97, 48.4], [0.19, 2.07, 46.27], [-0.22, 9.76, 46.32], [-2.18, 2.79, 46.27], [2.33, 9.11, 46.09], [-2.75, 4.15, 44.24], [-11.01, 9.04, 44.11], [2.75, 7.66, 44.12], [-0.58, 11.15, 44.08], [2.19, 9.04, 42.16], [-2.15, 2.79, 42.08], [-0.19, 9.77, 42.07], [0.39, 2.14, 41.99], [-0.75, 11.14, 40.09], [-5.09, 4.89, 40.01], [-11.01, 9.07, 40.0], [-2.55, 4.23, 39.92], [0.25, 2.09, 38.02], [-0.15, 9.77, 37.94], [-2.13, 2.81, 37.94], [2.39, 9.11, 37.85], [-2.69, 4.18, 35.96], [-10.97, 9.08, 35.87], [-5.07, 4.9, 35.87], [-0.55, 11.21, 35.79], [2.25, 9.07, 33.89], [-2.09, 2.81, 33.81], [-0.13, 9.79, 33.8], [-1.52, 7.73, 33.72], [-0.63, 11.13, 31.8], [2.76, 7.69, 31.7], [-11.0, 9.05, 31.77], [-2.48, 4.23, 31.63], [0.29, 2.05, 29.74], [-0.07, 9.99, 29.47], [-2.12, 2.71, 29.67], [2.42, 9.04, 29.45], [-2.84, 4.38, 28.02], [-0.85, 6.09, 28.13], [2.97, 7.34, 27.67], [-0.49, 11.43, 27.3], [-8.68, 8.25, 48.57], [-4.98, 4.48, 47.82], [-3.06, 11.43, 47.78], [-4.46, 9.54, 48.4], [-1.78, 7.64, 46.27], [-8.11, 6.97, 46.32], [-4.15, 8.37, 46.27], [-5.55, 6.32, 46.09], [-4.72, 9.72, 44.24], [-1.16, 6.25, 44.11], [-5.13, 4.87, 44.12], [-8.47, 8.37, 44.08], [-5.69, 6.26, 42.16], [-4.12, 8.36, 42.08], [-8.07, 6.98, 42.07], [-1.58, 7.71, 41.99], [-8.63, 8.35, 40.09], [-7.06, 10.46, 40.01], [-1.16, 6.29, 40.0], [-4.52, 9.8, 39.92], [-1.72, 7.66, 38.02], [-8.03, 6.98, 37.94], [-4.1, 8.38, 37.94], [-5.49, 6.33, 37.85], [-4.66, 9.76, 35.96], [-1.12, 6.29, 35.87], [-7.04, 10.48, 35.87], [-8.43, 8.42, 35.79], [-5.64, 6.28, 33.89], [-4.06, 8.38, 33.81], [-8.01, 7.0, 33.8], [-3.49, 13.3, 33.72], [-8.63, 8.36, 31.82], [-5.03, 4.91, 31.76], [-1.1, 6.33, 31.72], [-4.47, 9.86, 31.65], [-1.68, 7.87, 29.79], [-8.02, 7.07, 29.6], [-4.1, 8.53, 29.57], [-5.5, 6.52, 29.76], [-4.54, 9.64, 27.37], [-2.93, 11.58, 28.06], [-5.17, 5.22, 27.74], [-8.34, 8.16, 27.17]], "largest_force_eV_per_A": 0.026}, "notes_on_the_results": {"warnings": ["Bi₄Si₃O₁₂'s bare levels, and so the dipole, are those of its partly filled plane, and may be far from a real surface's. So may the line-up, where the crystals hardly bond.", "Alone, the slab of Bi₄Si₃O₁₂ has rearranged, moving an atom of O by 1.2 Å. Its bare levels are that slab's, and the work is measured against it.", "The comparison with measurements had no search of the whole zone, and took every spin–orbit shift from r²SCAN, so it doesn't test how the edges of Bi₄Si₃O₁₂ are found here."]}, "run_times": ["structure search with the learned potential PET-MAD and D3 (322 atoms): 1,097 s on 16 vCPUs (AMD EPYC).", "r²SCAN+rVV10 potentials and edges of a bulk crystal in our DFT code, 2 runs (4 to 38 atoms): 4 to 25 s each on 16 vCPUs (AMD EPYC).", "HSE06 band edges of a bulk crystal in our DFT code (38 atoms): 42 s on 60 vCPUs (AMD EPYC).", "HSE06 band edges of a bulk crystal in our DFT code (4 atoms): 7 s on 16 vCPUs (AMD EPYC).", "r²SCAN+rVV10 relaxation of a slab in our DFT code, 3 runs (132 to 322 atoms): 159 to 2,446 s each on 16 vCPUs (AMD EPYC, Intel Xeon).", "r²SCAN+rVV10 single point of a slab in our DFT code, 3 runs (132 to 322 atoms): 87 to 461 s each on 16 vCPUs (AMD EPYC).", "HSE06 band edges of Bi₄Si₃O₁₂, at listed points and over the zone, in our DFT code (38 atoms): 83 s on 16 vCPUs (Intel Xeon).", "HSE06 band edges of Bi₄Si₃O₁₂ over the zone, without and with spin–orbit coupling, each started from r²SCAN, in our DFT code (38 atoms): 3,776 s on 16 vCPUs (Intel Xeon).", "HSE06 band edges of AlInAs₂, at listed points and over the zone, in our DFT code (4 atoms): 10 s on 16 vCPUs (AMD EPYC)."]}